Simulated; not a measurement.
{"title": "He dissolved in TiSi₂, between its sites and at its vacancies", "series": ["He in silicides, at vacancies", "He in silicides, between the sites", "Light impurities in TiSi₂, at Si vacancies", "Light impurities in TiSi₂, at Ti vacancies", "Light impurities in TiSi₂, between the sites"], "method": "Plane-wave PAW DFT in VASP 6.6.1, in a neutral periodic cell of the ideal crystal, of fixed size, with no spin–orbit coupling. The supercells have no spin, though PBEsol tested the guest's main structures for a moment. The learned potentials PET-MAD-S 1.6 and PET-OMAD-S 1.0 proposed structures and shaped the optimiser's steps, and give none of the values. r²SCAN relaxed them with quicker settings: a coarse 2×2×2 k-mesh, a smearing of 0.2 eV, a cutoff of 400 eV, and softer PAW datasets, some with fewer semicore shells. Those also gave the guest's force constants, by central differences with the host held still. Its final energies are single points at 500 eV, with the recommended or harder datasets, on a 5×5×5 mesh in the coarse mesh's density (Harris's energy), extrapolated from a smearing of 0.1 eV to none. For those each structure was given any symmetry that it had within 0.1 Å, and stretched to those datasets' lattice, which was relaxed at 800 eV. r²SCAN+rVV10, PBEsol and RPBE gave single points at those structures on the coarse mesh, stretched to each one's own lattice (for r²SCAN+rVV10 only to first order, by the pressure), and take r²SCAN's correction for the mesh and its force constants. Each relaxed its own gases and elements.", "search": "Each potential relaxed the guest from starts all over the crystal and within 2.8 Å of each vacancy, and shook the lowest forms. Forms with a neighbour of another element in the vacancy, and the guest at that neighbour's site, were also sought. r²SCAN screened the unlike low ones by single points, and relaxed the likeliest. A lower form can be missed, and the guest meets no other defect or guest. Twenty random cases were searched again, harder and from another seed but with the same potentials. They gave no lower interstitial, and one trap that was 0.04 eV lower. ", "definitions": "A solution energy is that of putting one guest atom in the crystal, in the lowest form found, and is positive where that costs energy. It's static unless it has the zero-point energies, of the guest and the gas alone. At a vacancy the guest may take the empty site or lie beside it, and the removed atom joins its own pure element (diamond-cubic Si; hexagonal close-packed Ti), so those energies are lower in a crystal that is poor in that element, and the sites are not for one equilibrium. A binding energy is that gained when an interstitial guest meets a vacancy that is already there. A solubility is the guests per host atom in equilibrium with 1 bar of each named gas, for an ideal gas and guests that don't meet. Above about −2 it only says how far the guest's activity must fall for the solution to be dilute, and any compound that the guest forms with the host would cap it. Values at a temperature count the guest's own harmonic vibrations and its equivalent places, but not the host's vibrations, expansion, melting or changes of phase, which can be worth a decade or two. A relaxation volume is the defect's swelling of the crystal at a fixed shape: the rise in the cell's pressure times its volume, over the bulk modulus for an even scaling of the perfect crystal. A free crystal's can differ much where the crystal is anisotropic or its atoms shift under pressure, and a small one even in sign. The strain energy is roughly what the even swelling would release, and hasn't been taken off.", "known_errors": "We found no sound measurement for this sort of guest and host, so these values are unchecked. In tests, a still finer mesh moved solution and binding energies by up to 0.07 eV (6%) in eight cases, harder datasets at 600 eV by up to 0.04 eV (1%) in six, and a self-consistent density moved five solution energies by up to 0.03 eV (1%). Seventeen metals' vacancies were within 3% of a second program's. The fine mesh's own correction can be 0.6 eV (20 to 60%), so the other methods, which borrow it, aren't wholly independent. The cell's size wasn't tested. Relaxation volumes come from the coarse mesh, and were up to 12% off for five interstitials, and probably about 20% for copper's vacancy, though one doubtful test gave 50%.", "host": {"name": "TiSi₂", "structure": "the C54 phase", "space_group": "Fddd (70)", "r²SCAN lattice constants, Å": [4.783, 8.236, 8.526], "r²SCAN bulk modulus, under a uniform stretch with no relaxation, GPa": 151, "supercell": "96 sites, about 12 Å or more from their images", "formation energy, eV per atom": {"r²SCAN": -0.52, "r²SCAN+rVV10": -0.55, "PBEsol": -0.67, "RPBE": -0.52}, "r²SCAN mean Bader charges, e": {"Ti": 1.23, "Si": -0.62}}, "forms": {"as an interstitial": {"solution energy, eV": {"from He gas": {"static": {"r²SCAN": 3.94, "r²SCAN+rVV10": 3.97, "PBEsol": 3.81, "RPBE": 4.04}, "with zero-point energies": {"r²SCAN": 4.06, "r²SCAN+rVV10": 4.08, "PBEsol": 3.92, "RPBE": 4.15}}}, "agreement": "r²SCAN, r²SCAN+rVV10, PBEsol and RPBE put the static solution energy from He gas from 3.81 to 4.04 eV, a spread of 6% of r²SCAN's value.", "log₁₀ of the solubility in this form": {"under He": {"100 °C": {"r²SCAN": -60.1, "r²SCAN+rVV10": -60.3, "PBEsol": -58.3, "RPBE": -61.2}, "400 °C": {"r²SCAN": -36.0, "r²SCAN+rVV10": -36.0, "PBEsol": -35.0, "RPBE": -36.6}, "800 °C": {"r²SCAN": -24.7, "r²SCAN+rVV10": -24.8, "PBEsol": -24.2, "RPBE": -25.1}}}, "r²SCAN's lowest form": {"form": "The guest lies 1.08 Å from the nearest site, which is one of Si. Site with no atom of its own within 0.7 Å: Si (1.1 Å from the guest). An atom of Si (2.1 Å from the guest) lies off the sites, or shares one.", "guest's nearest atoms' distances, Å": {"Ti": [1.75], "Si": [2.08, 2.21]}, "guest's Bader charge, e": -0.13, "guest's Bader volume, Å³": 4.3, "quanta of the guest's vibrations, meV": [54, 62, 109], "relaxation volume, Å³": 11.0, "strain energy of the fixed cell, eV": 0.04, "atoms around the guest (x y z from it, Å)": "Ti -1.57 -0.76 -0.19; Si 1.62 1.12 -0.67; Si -0.49 -0.03 2.16; Si 0.90 -2.22 -0.21; Si -1.55 2.09 -0.24; Ti -0.33 1.35 -2.38; Si -0.32 -1.46 -2.34; Si 2.02 -1.41 1.89; Ti 2.08 1.34 1.90; Si -0.32 2.61 1.90; Si 2.13 -0.21 -2.48; Ti 3.28 -0.73 -0.22; Ti -0.34 -2.77 1.92"}, "other low forms": [{"static energy over that form, eV": {"r²SCAN": 0.04, "r²SCAN+rVV10": 0.01, "PBEsol": -0.1, "RPBE": 0.01}, "in r²SCAN": {"form": "The guest lies 1.34 Å from the nearest site, which is one of Si.", "guest's nearest atoms' distances, Å": {"Ti": [1.75, 2.01], "Si": [2.02]}, "guest's Bader charge, e": -0.15, "guest's Bader volume, Å³": 4.0, "quanta of the guest's vibrations, meV": [50, 61, 106], "relaxation volume, Å³": 8.1, "strain energy of the fixed cell, eV": 0.02, "atoms around the guest (x y z from it, Å)": "Ti 0.22 -1.68 -0.47; Ti -1.01 0.56 1.65; Si 0.24 1.91 -0.62; Si -2.36 -0.20 -0.45; Si 1.45 -0.87 1.71; Si 2.59 -0.21 -0.48; Si 1.39 1.82 1.67; Si -1.00 -0.82 -2.55; Si -1.02 -2.25 1.68; Ti 1.38 0.55 -2.59; Si -1.06 1.80 -2.66; Ti -2.20 2.58 -0.46"}}]}, "at the Si vacancy": {"lone vacancy's formation energy, eV": {"r²SCAN": 2.46, "r²SCAN+rVV10": 2.6, "PBEsol": 2.92, "RPBE": 2.37}, "solution energy, with the making of the vacancy, eV": {"from He gas": {"static": {"r²SCAN": 3.75, "r²SCAN+rVV10": 3.86, "PBEsol": 4.12, "RPBE": 3.82}, "with zero-point energies": {"r²SCAN": 3.84, "r²SCAN+rVV10": 3.95, "PBEsol": 4.21, "RPBE": 3.91}}}, "binding energy, eV": {"static": {"r²SCAN": 2.65, "r²SCAN+rVV10": 2.7, "PBEsol": 2.61, "RPBE": 2.59}, "with zero-point energies": {"r²SCAN": 2.67, "r²SCAN+rVV10": 2.73, "PBEsol": 2.63, "RPBE": 2.61}}, "agreement": "r²SCAN, r²SCAN+rVV10, PBEsol and RPBE put the static binding energy from 2.59 to 2.70 eV, a spread of 4% of r²SCAN's value.", "log₁₀ of the vacancies per host atom that would trap half of the guests": {"100 °C": {"r²SCAN": -36.3, "r²SCAN+rVV10": -36.9, "PBEsol": -35.8, "RPBE": -35.3}, "400 °C": {"r²SCAN": -20.2, "r²SCAN+rVV10": -20.5, "PBEsol": -20.0, "RPBE": -19.6}, "800 °C": {"r²SCAN": -12.7, "r²SCAN+rVV10": -12.9, "PBEsol": -12.6, "RPBE": -12.3}}, "in r²SCAN": {"form": "The guest is on a site of Si, 0.6 Å from its centre.", "guest's nearest atoms' distances, Å": {"Ti": [1.91]}, "guest's Bader charge, e": -0.1, "guest's Bader volume, Å³": 5.4, "quanta of the guest's vibrations, meV": [47, 58, 65], "relaxation volume, Å³": 3.1, "strain energy of the fixed cell, eV": 0.0, "atoms around the guest (x y z from it, Å)": "Ti -0.92 -0.58 -1.57; Si 1.60 0.80 -1.74; Si -2.18 -1.36 0.52; Ti -2.19 1.47 0.54; Ti 0.25 -2.73 0.54; Si 0.24 2.77 0.55; Si -0.96 2.18 -1.58; Si 1.42 -1.95 -1.59; Si 2.56 -1.29 0.53; Si -0.95 0.74 2.69; Ti 2.67 1.47 0.53; Ti 1.44 -0.60 2.68; Si -0.92 -1.89 2.63"}}, "at the Ti vacancy": {"lone vacancy's formation energy, eV": {"r²SCAN": 4.17, "r²SCAN+rVV10": 4.26, "PBEsol": 4.15, "RPBE": 3.83}, "solution energy, with the making of the vacancy, eV": {"from He gas": {"static": {"r²SCAN": 5.4, "r²SCAN+rVV10": 5.45, "PBEsol": 5.24, "RPBE": 5.14}, "with zero-point energies": {"r²SCAN": 5.5, "r²SCAN+rVV10": 5.55, "PBEsol": 5.34, "RPBE": 5.24}}}, "binding energy, eV": {"static": {"r²SCAN": 2.72, "r²SCAN+rVV10": 2.78, "PBEsol": 2.73, "RPBE": 2.74}, "with zero-point energies": {"r²SCAN": 2.73, "r²SCAN+rVV10": 2.79, "PBEsol": 2.74, "RPBE": 2.75}}, "agreement": "r²SCAN, r²SCAN+rVV10, PBEsol and RPBE put the static binding energy from 2.72 to 2.78 eV, a spread of 2% of r²SCAN's value.", "log₁₀ of the vacancies per host atom that would trap half of the guests": {"100 °C": {"r²SCAN": -36.7, "r²SCAN+rVV10": -37.3, "PBEsol": -36.8, "RPBE": -36.7}, "400 °C": {"r²SCAN": -20.2, "r²SCAN+rVV10": -20.5, "PBEsol": -20.3, "RPBE": -20.2}, "800 °C": {"r²SCAN": -12.5, "r²SCAN+rVV10": -12.7, "PBEsol": -12.6, "RPBE": -12.5}}, "in r²SCAN": {"form": "The guest is on a site of Ti, 0.0 Å from its centre.", "guest's nearest atoms' distances, Å": {"Si": [2.5, 2.5, 2.5, 2.5, 2.77, 2.77, 2.77, 2.77, 2.83, 2.83], "Ti": [3.23, 3.23, 3.23, 3.23]}, "guest's Bader charge, e": -0.11, "guest's Bader volume, Å³": 5.4, "quanta of the guest's vibrations, meV": [57, 67, 76], "relaxation volume, Å³": 1.0, "strain energy of the fixed cell, eV": 0.0, "atoms around the guest (x y z from it, Å)": "Si 1.13 0.68 -2.12; Si 1.13 -0.68 2.12; Si -1.13 -0.68 -2.12; Si -1.13 0.68 2.12; Si 2.41 1.36 0.02; Si 2.41 -1.36 -0.02; Si -2.41 1.36 -0.02; Si -2.41 -1.36 0.02; Si 0.00 2.83 0.00; Si 0.00 -2.83 0.00; Ti 1.20 -2.09 -2.16; Ti 1.20 2.09 2.16; Ti -1.20 2.09 -2.16; Ti -1.20 -2.09 2.16"}}}, "run_times": ["a perfect crystal, relaxed in r²SCAN in VASP, 4 runs (2 to 6 atoms): 74 to 2,178 s each on 32 vCPUs (AMD EPYC, Intel Xeon).", "a perfect crystal, relaxed in PBEsol in VASP, 3 runs (2 to 6 atoms): 35 to 829 s each on 32 vCPUs (AMD EPYC).", "a perfect crystal, relaxed in RPBE in VASP, 3 runs (2 to 6 atoms): 33 to 1,400 s each on 32 vCPUs (AMD EPYC, Intel Xeon).", "a perfect crystal, relaxed in r²SCAN+rVV10 in VASP, 3 runs (2 to 6 atoms): 77 to 1,338 s each on 32 vCPUs (AMD EPYC).", "a reference gas, relaxed in r²SCAN in VASP, with its vibrations (1 atoms): 48 s on 16 vCPUs (AMD EPYC).", "a reference gas, relaxed in PBEsol in VASP, with its vibrations (1 atoms): 33 s on 16 vCPUs (AMD EPYC).", "a reference gas, relaxed in RPBE in VASP, with its vibrations (1 atoms): 43 s on 16 vCPUs (AMD EPYC).", "a reference gas, relaxed in r²SCAN+rVV10 in VASP, with its vibrations (1 atoms): 65 s on 16 vCPUs (AMD EPYC).", "single points in r²SCAN and r²SCAN+rVV10 in VASP, with Bader charges by critic2, and r²SCAN's levels on the fine mesh, 12 runs (95 to 97 atoms): 1,942 to 5,572 s each on 32 vCPUs (AMD EPYC, Intel Xeon).", "a PBEsol single point in VASP, on the coarse mesh, 12 runs (95 to 97 atoms): 307 to 635 s each on 16 vCPUs (AMD EPYC, Intel Xeon).", "a RPBE single point in VASP, on the coarse mesh, 12 runs (95 to 97 atoms): 393 to 647 s each on 16 vCPUs (AMD EPYC, Intel Xeon).", "a search for forms and paths with the learned potential PET-MAD-S 1.6, which only proposes structures (97 atoms): 601 s on 8 vCPUs (AMD EPYC).", "a search for forms and paths with the learned potential PET-OMAD-S 1.0, which only proposes structures (97 atoms): 565 s on 8 vCPUs (Intel Xeon).", "the choice of the next runs, with any further paths from the learned potential PET-MAD-S 1.6, 5 runs: 1 to 3 s each on 4 vCPUs (AMD EPYC).", "a r²SCAN single point in VASP, to screen a proposed structure, 30 runs (95 to 97 atoms): 294 to 831 s each on 16 vCPUs (AMD EPYC, Intel Xeon).", "a r²SCAN relaxation in VASP, with the guest's force constants, 5 runs (96 to 97 atoms): 1,097 to 1,925 s each on 32 vCPUs (AMD EPYC, Intel Xeon).", "a r²SCAN search for a saddle in VASP, with the guest's force constants and a descent to its ends, 6 runs (97 atoms): 545 to 3,956 s each on 32 vCPUs (AMD EPYC, Intel Xeon).", "PBEsol single points in VASP, with and without spin, 4 runs (96 to 97 atoms): 979 to 1,193 s each on 16 vCPUs (AMD EPYC, Intel Xeon).", "a search for single sites' forms with the learned potential PET-MAD-S 1.6, which only proposes structures, 2 runs (95 atoms): 234 to 394 s each on 4 vCPUs (AMD EPYC).", "a search for single sites' forms with the learned potential PET-OMat-S 1.0, which only proposes structures, 2 runs (95 atoms): 161 to 222 s each on 4 vCPUs (AMD EPYC).", "a r²SCAN relaxation in VASP, 2 runs (95 atoms): 651 to 795 s each on 32 vCPUs (AMD EPYC).", "a search for the guest's forms at a vacancy with the learned potential PET-MAD-S 1.6, which only proposes structures, 4 runs (96 atoms): 105 to 441 s each on 8 vCPUs (AMD EPYC, Intel Xeon).", "a search for the guest's forms at a vacancy with the learned potential PET-OMAD-S 1.0, which only proposes structures, 2 runs (96 atoms): 85 to 89 s each on 8 vCPUs (AMD EPYC, Intel Xeon)."]}